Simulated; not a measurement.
{"series": "Selective deposition: Ru(EtCp)₂ [bis(ethylcyclopentadienyl)ruthenium] on a layer of each inhibitor on Ru(0001), with a quarter layer of O in hcp hollows (2×2)", "what_changes": "the inhibitor", "about": "These values are gathered from the members' own records, and the series may have further members that aren't given here. A pair of members is compared in the methods that have both. The methods disagree on it if two put it in opposite orders, each by more than any stated margin, and it's otherwise too close to tell if one is within that margin. Signs are counted likewise. A percentage is null where the mean size is within the margin. Agreement between methods doesn't show that they're right.", "quantities": [{"quantity": "the whole precursor's adsorption energy on the full layer, in eV", "methods_and_checks": ["Plane-wave PAW DFT on slabs in the DFT code. Learned potentials proposed the structures, r²SCAN+rVV10 converged them, and any other method is a single point on those. Energies have no zero-point terms. Each member has the fastest of its searched reactions, by transition-state theory at 250 °C and 10 Pa, so the sort can change along the series. A product can fall back until its by-product leaves, or until a further step uses it up, which is assumed to take a second. An H atom that splits off an arriving molecule on a metal is assumed not to return. The layer is one packing in a small periodic cell, on an ideal slab, and a missing molecule repeats in every cell. A real layer has a range of gaps, and boundaries and dirt, and can spread aside to make room. A co-reactant can also change it, as by hydrolysing a silane's remaining ligands. So these numbers don't say whether a real film grows. No barrier in a layer has been checked against a measurement. Forty cases on layers were searched again, from another seed and with twice the effort. In r²SCAN+rVV10, 76 bound states moved by 0.06 eV on average (5% of the binding), and three were lower by 0.2 to 0.9 eV. 126 reactions' tops moved by 0.15 eV (13% of their mean distance from the gas's level): 12 were lower by 0.2 to 1.3 eV, and 14 higher by 0.2 to 1.0. So the fastest rate at 250 °C moved over a hundredfold on 17 of 75 faces. Both searches share their potentials and their rules for sites, and can miss the same path. These are calculated steps on ideal slabs, and no forecast of whether or where a film grows, even where the methods agree. A rule that we built on such steps called 22 of 50 published cases of selective deposition rightly (44%), where always saying “no selectivity” gets 25."], "members": [{"member": "BuSH [butanethiol]", "r²SCAN+rVV10": -0.55, "rev-vdW-DF2": -0.45, "optB88-vdW": -0.66}, {"member": "SiMe₃(NMe₂) [(dimethylamino)trimethylsilane]", "r²SCAN+rVV10": -1.0, "rev-vdW-DF2": -0.83, "optB88-vdW": -1.17}, {"member": "aniline", "r²SCAN+rVV10": -0.71, "rev-vdW-DF2": -0.6, "optB88-vdW": -0.85}], "agreement": {"margin": 0.1, "all methods": {"on_each_member's_sign": {"agree": 3, "disagree": 0}, "on_each_pair's_order": {"agree": 3, "disagree": 0}}, "rev-vdW-DF2 against r²SCAN+rVV10": {"on_each_member's_sign": {"agree": 3, "disagree": 0}, "on_each_pair's_order": {"agree": 3, "disagree": 0}, "mean_difference": 0.127, "mean_absolute_difference_as_percent_of_the_mean_size": 16.8, "mean_absolute_difference_in_changes_between_members_as_percent_of_their_mean_size": 15.6}, "optB88-vdW against r²SCAN+rVV10": {"on_each_member's_sign": {"agree": 3, "disagree": 0}, "on_each_pair's_order": {"agree": 3, "disagree": 0}, "mean_difference": -0.14, "mean_absolute_difference_as_percent_of_the_mean_size": 18.6, "mean_absolute_difference_in_changes_between_members_as_percent_of_their_mean_size": 13.3}}}, {"quantity": "the energy of the fastest reaction's top on the full layer, from the reactants, in eV", "methods_and_checks": ["Plane-wave PAW DFT on slabs in the DFT code. Learned potentials proposed the structures, r²SCAN+rVV10 converged them, and any other method is a single point on those. Energies have no zero-point terms. Each member has the fastest of its searched reactions, by transition-state theory at 250 °C and 10 Pa, so the sort can change along the series. A product can fall back until its by-product leaves, or until a further step uses it up, which is assumed to take a second. An H atom that splits off an arriving molecule on a metal is assumed not to return. The layer is one packing in a small periodic cell, on an ideal slab, and a missing molecule repeats in every cell. A real layer has a range of gaps, and boundaries and dirt, and can spread aside to make room. A co-reactant can also change it, as by hydrolysing a silane's remaining ligands. So these numbers don't say whether a real film grows. No barrier in a layer has been checked against a measurement. Forty cases on layers were searched again, from another seed and with twice the effort. In r²SCAN+rVV10, 76 bound states moved by 0.06 eV on average (5% of the binding), and three were lower by 0.2 to 0.9 eV. 126 reactions' tops moved by 0.15 eV (13% of their mean distance from the gas's level): 12 were lower by 0.2 to 1.3 eV, and 14 higher by 0.2 to 1.0. So the fastest rate at 250 °C moved over a hundredfold on 17 of 75 faces. Both searches share their potentials and their rules for sites, and can miss the same path. These are calculated steps on ideal slabs, and no forecast of whether or where a film grows, even where the methods agree. A rule that we built on such steps called 22 of 50 published cases of selective deposition rightly (44%), where always saying “no selectivity” gets 25."], "members": [{"member": "BuSH [butanethiol]", "note": "Ru(EtCp)₂ → C₁₄H₁₇Ru* + H*, by C–H scission, with the H going to the face's O. Its top is a constrained structure, and no saddle. Somewhere on its path inhibitors have moved across the face, with no barrier calculated for that.", "r²SCAN+rVV10": 4.35, "rev-vdW-DF2": 4.71, "optB88-vdW": 4.45}, {"member": "SiMe₃(NMe₂) [(dimethylamino)trimethylsilane]", "note": "Ru(EtCp)₂ → C₁₄H₁₇Ru* + H*, by C–H scission, on the face's metal atoms. Somewhere on its path inhibitors have moved across the face, with no barrier calculated for that.", "r²SCAN+rVV10": 0.07, "rev-vdW-DF2": 0.44, "optB88-vdW": 0.35}, {"member": "aniline", "note": "Ru(EtCp)₂ → C₁₄H₁₇Ru* + H*, by C–H scission, on the face's metal atoms.", "r²SCAN+rVV10": 1.33, "rev-vdW-DF2": 1.56, "optB88-vdW": 1.29}], "agreement": {"margin": 0.1, "all methods": {"on_each_member's_sign": {"agree": 2, "disagree": 0, "too_close_to_tell": 1}, "on_each_pair's_order": {"agree": 3, "disagree": 0}}, "rev-vdW-DF2 against r²SCAN+rVV10": {"on_each_member's_sign": {"agree": 2, "disagree": 0, "too_close_to_tell": 1}, "on_each_pair's_order": {"agree": 3, "disagree": 0}, "mean_difference": 0.32, "mean_absolute_difference_as_percent_of_the_mean_size": 16.7, "mean_absolute_difference_in_changes_between_members_as_percent_of_their_mean_size": 3.3}, "optB88-vdW against r²SCAN+rVV10": {"on_each_member's_sign": {"agree": 2, "disagree": 0, "too_close_to_tell": 1}, "on_each_pair's_order": {"agree": 3, "disagree": 0}, "mean_difference": 0.113, "mean_absolute_difference_as_percent_of_the_mean_size": 7.3, "mean_absolute_difference_in_changes_between_members_as_percent_of_their_mean_size": 7.5}}}, {"quantity": "the whole precursor's adsorption energy on the layer with one molecule missing, in eV", "methods_and_checks": ["Plane-wave PAW DFT on slabs in the DFT code. Learned potentials proposed the structures, r²SCAN+rVV10 converged them, and any other method is a single point on those. Energies have no zero-point terms. Each member has the fastest of its searched reactions, by transition-state theory at 250 °C and 10 Pa, so the sort can change along the series. A product can fall back until its by-product leaves, or until a further step uses it up, which is assumed to take a second. An H atom that splits off an arriving molecule on a metal is assumed not to return. The layer is one packing in a small periodic cell, on an ideal slab, and a missing molecule repeats in every cell. A real layer has a range of gaps, and boundaries and dirt, and can spread aside to make room. A co-reactant can also change it, as by hydrolysing a silane's remaining ligands. So these numbers don't say whether a real film grows. No barrier in a layer has been checked against a measurement. Forty cases on layers were searched again, from another seed and with twice the effort. In r²SCAN+rVV10, 76 bound states moved by 0.06 eV on average (5% of the binding), and three were lower by 0.2 to 0.9 eV. 126 reactions' tops moved by 0.15 eV (13% of their mean distance from the gas's level): 12 were lower by 0.2 to 1.3 eV, and 14 higher by 0.2 to 1.0. So the fastest rate at 250 °C moved over a hundredfold on 17 of 75 faces. Both searches share their potentials and their rules for sites, and can miss the same path. These are calculated steps on ideal slabs, and no forecast of whether or where a film grows, even where the methods agree. A rule that we built on such steps called 22 of 50 published cases of selective deposition rightly (44%), where always saying “no selectivity” gets 25."], "members": [{"member": "BuSH [butanethiol]", "r²SCAN+rVV10": -0.6, "rev-vdW-DF2": -0.55, "optB88-vdW": -0.82}, {"member": "SiMe₃(NMe₂) [(dimethylamino)trimethylsilane]", "r²SCAN+rVV10": -1.48, "rev-vdW-DF2": -1.21, "optB88-vdW": -1.46}, {"member": "aniline", "r²SCAN+rVV10": -0.87, "rev-vdW-DF2": -0.65, "optB88-vdW": -1.08}], "agreement": {"margin": 0.1, "all methods": {"on_each_member's_sign": {"agree": 3, "disagree": 0}, "on_each_pair's_order": {"agree": 2, "disagree": 0, "too_close_to_tell": 1}}, "rev-vdW-DF2 against r²SCAN+rVV10": {"on_each_member's_sign": {"agree": 3, "disagree": 0}, "on_each_pair's_order": {"agree": 2, "disagree": 0, "too_close_to_tell": 1}, "mean_difference": 0.18, "mean_absolute_difference_as_percent_of_the_mean_size": 18.3, "mean_absolute_difference_in_changes_between_members_as_percent_of_their_mean_size": 25.0}, "optB88-vdW against r²SCAN+rVV10": {"on_each_member's_sign": {"agree": 3, "disagree": 0}, "on_each_pair's_order": {"agree": 3, "disagree": 0}, "mean_difference": -0.137, "mean_absolute_difference_as_percent_of_the_mean_size": 15.3, "mean_absolute_difference_in_changes_between_members_as_percent_of_their_mean_size": 27.3}}}, {"quantity": "the energy of the fastest reaction's top on the layer with one molecule missing, from the reactants, in eV", "methods_and_checks": ["Plane-wave PAW DFT on slabs in the DFT code. Learned potentials proposed the structures, r²SCAN+rVV10 converged them, and any other method is a single point on those. Energies have no zero-point terms. Each member has the fastest of its searched reactions, by transition-state theory at 250 °C and 10 Pa, so the sort can change along the series. A product can fall back until its by-product leaves, or until a further step uses it up, which is assumed to take a second. An H atom that splits off an arriving molecule on a metal is assumed not to return. The layer is one packing in a small periodic cell, on an ideal slab, and a missing molecule repeats in every cell. A real layer has a range of gaps, and boundaries and dirt, and can spread aside to make room. A co-reactant can also change it, as by hydrolysing a silane's remaining ligands. So these numbers don't say whether a real film grows. No barrier in a layer has been checked against a measurement. Forty cases on layers were searched again, from another seed and with twice the effort. In r²SCAN+rVV10, 76 bound states moved by 0.06 eV on average (5% of the binding), and three were lower by 0.2 to 0.9 eV. 126 reactions' tops moved by 0.15 eV (13% of their mean distance from the gas's level): 12 were lower by 0.2 to 1.3 eV, and 14 higher by 0.2 to 1.0. So the fastest rate at 250 °C moved over a hundredfold on 17 of 75 faces. Both searches share their potentials and their rules for sites, and can miss the same path. These are calculated steps on ideal slabs, and no forecast of whether or where a film grows, even where the methods agree. A rule that we built on such steps called 22 of 50 published cases of selective deposition rightly (44%), where always saying “no selectivity” gets 25."], "members": [{"member": "BuSH [butanethiol]", "note": "Ru(EtCp)₂ → C₁₄H₁₇Ru* + H*, by C–H scission, on the face's metal atoms.", "r²SCAN+rVV10": 1.04, "rev-vdW-DF2": 1.39, "optB88-vdW": 1.16}, {"member": "SiMe₃(NMe₂) [(dimethylamino)trimethylsilane]", "note": "Ru(EtCp)₂ → C₁₄H₁₇Ru* + H*, by C–H scission, on the face's metal atoms.", "r²SCAN+rVV10": -1.03, "rev-vdW-DF2": -0.74, "optB88-vdW": -0.9}, {"member": "aniline", "note": "Ru(EtCp)₂ → C₁₄H₁₇Ru* + H*, by C–H scission, on the face's metal atoms.", "r²SCAN+rVV10": 0.23, "rev-vdW-DF2": 0.51, "optB88-vdW": 0.19}], "agreement": {"margin": 0.1, "all methods": {"on_each_member's_sign": {"agree": 3, "disagree": 0}, "on_each_pair's_order": {"agree": 3, "disagree": 0}}, "rev-vdW-DF2 against r²SCAN+rVV10": {"on_each_member's_sign": {"agree": 3, "disagree": 0}, "on_each_pair's_order": {"agree": 3, "disagree": 0}, "mean_difference": 0.307, "mean_absolute_difference_as_percent_of_the_mean_size": 40.0, "mean_absolute_difference_in_changes_between_members_as_percent_of_their_mean_size": 3.4}, "optB88-vdW against r²SCAN+rVV10": {"on_each_member's_sign": {"agree": 3, "disagree": 0}, "on_each_pair's_order": {"agree": 3, "disagree": 0}, "mean_difference": 0.07, "mean_absolute_difference_as_percent_of_the_mean_size": 12.6, "mean_absolute_difference_in_changes_between_members_as_percent_of_their_mean_size": 8.2}}}]}